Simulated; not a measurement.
{"material": "P-3m1 SbTe(0001) on P-4m2 Si₃Ge(112) [diamond structure (110)]", "family": "junctions of semiconductors and insulators", "design": {"substrate": "Si3Ge", "film": "SbTe", "fit": 1}, "method": "Our DFT code. r²SCAN+rVV10 with PAW at 480 eV and a dipole correction, on two stoichiometric slabs that meet at one interface, in vacuum. A metal's slab is about 12 Å thick, and another's about 18 to 22 Å, or less in the densest crystals. The learned potential PET-MAD, with D3, thins the strained film, relaxes each slab's far face, and searches the placings of a few stored endings. It moves a magnetic metal, and some other magnets, only as a whole, and those thin as a usual metal does. For up to three pairs of endings, DFT then relaxes up to 6 Å on each side of the interface, with the rest of the film rigid, and the same atoms of each slab alone. The values are those of the pair with the highest work of separation less the cost of its two cuts, which is the potential's less what the bare slabs gain in DFT. Band edges are the unstrained bulk crystals' in HSE06, plus spin–orbit shifts from r²SCAN in VASP where an element is as heavy as Cu (in a magnet, only with Se, Br, Te or I). They are lined up by the atoms' potentials in each slab's middle, and followed to the interface along any field there. Where a metal's carriers enter r²SCAN's own bands, they are read just behind the relaxed atoms. The crystals were relaxed once beforehand in VASP's r²SCAN+rVV10, and PET-MAD ranked their faces.", "check_against_measurements": {"summary": "The valence offsets were compared with published measurements on 103 pairs, whatever face was measured, and the conduction offsets on 40, many of them derived from measured gaps. They were 0.91 and 0.93 eV off (root mean square). Half of the valence offsets were within 0.38 eV, but 19 missed by over 1 eV, and the worst by 3.9 eV. Sorted afterwards, those with a face that is said to be made neutral by a partly filled plane, or with a warning of a field, did no better than predicting no change, and those with a gap of over 6 eV were about 1.2 eV off. The work and the dipole are unchecked. About a fifth of the library was added after this comparison: most of its magnets, ordered alloys and semimetals, every crystal of over 24 atoms, and those with Pr, Nd or a noble gas.", "properties": {"valence offset": {"bar": "missed, with a mean error in a change of 0.92 eV, against a bar of 0.35 and 1.76 for predicting no change", "least_change_taken_as_resolved": "0.95 eV"}, "conduction offset": {"bar": "missed, with a mean error in a change of 0.70 eV, against a bar of 0.35 and 1.42 for predicting no change", "least_change_taken_as_resolved": "0.95 eV"}}}, "no_result": "The band edges of bulk SbTe couldn't be calculated, so no DFT was run on the interface. The electrons did not reach self-consistency.", "run_times": ["r²SCAN+rVV10 potentials and edges of a bulk crystal in our DFT code, 2 runs (4 to 12 atoms): 4 to 6 s each on 16 vCPUs (AMD EPYC).", "HSE06 band edges of a bulk crystal in our DFT code, 2 runs (4 to 12 atoms): 7 to 38 s each on 16 vCPUs (AMD EPYC).", "structure search with the learned potential PET-MAD and D3 (252 atoms): 776 s on 16 vCPUs (AMD EPYC)."]}